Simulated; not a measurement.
{"property": "segregation of a dopant, solute or vacancy to a planar fault", "host": "SiC", "host_structure": "4H", "fault": "triple Shockley stacking fault (5,3) on (0 0 0 1)", "guest": "Te on a site of Si, neutral", "series": ["Guests on sites of Si at the triple Shockley stacking fault (5,3) on (0 0 0 1) in 4H-SiC"], "definition": "A segregation energy is that of the cell with the guest at a site, less that with it at the reference, 13.5 Å from the fault's middle. A negative one means that the fault binds the guest. The fault's numbers are Zhdanov's, counted towards the Si face. The record is for this charge alone, which needn't be the stable one. The perfect crystal has two unlike sites, and the reference is the lower, which is cubic. Far from the fault the hexagonal one lies 0.002 eV higher in r²SCAN, and that much of such a site's energy isn't the fault's doing.", "method": "r²SCAN in VASP 6.6.1, with plane waves and PAW, in a fixed periodic cell of 288 sites, in which the faults lie 30 Å apart and the guest 10.7 Å from its images. The learned potential PET-MAD, which knows no charge, relaxed 24 starts, with the guest or its neighbours pushed off each site. r²SCAN relaxed every atom, from each ideal site, and from six pushes of the guest or a neighbour, shaken and without symmetry. It took the PAW files C, Si and Te_GW, and our own optimiser moved the atoms. Any Bader charges are critic2's, on VASP's grid, and any moments are within the PAW spheres. The plane waves had a cutoff of 500 eV, with Gaussian smearing of 0.01 eV, and energies are taken to zero width. The k-mesh was 2×2×1, shifted off Γ. Each final structure was run with and without spin, unless it had closed shells and a gap of over 0.4 eV, and the lower state kept. HSE06 and PBEsol repeated the main sites as single points on r²SCAN's structures, at 500 and 500 eV. The structures were scaled by 1.001 for PBEsol, which brings the pure host to that functional's own volume. HSE06 began from r²SCAN's spin, at the one k-point (¼, ¼, ¼) and with a coarser grid for the orbitals, and its energies add r²SCAN's change from those to its own mesh and grid. There is no spin–orbit coupling, and no vibration or temperature. Neighbours are listed out to 2.30 Å, or to 1.22 times the nearest one's distance if that is more. The clean fault's and the perfect crystal's values are from smaller cells, with their own meshes and cutoffs.", "known_errors": "No segregation energy has been checked against a measurement. Wider or longer cells moved ten guests' energies by 0.003 eV (3%) on average, and at most by 0.019. A search with about three times the starts, and harder shakes, changed one of 32 cases drawn at random by over 0.01 eV: an interstitial H, by 0.08. None of those guests had a lone pair. Any checks and tests that are quoted were made in another program, our DFT code, on like cells. On 33 cases in semiconductors, the two programs' segregation energies differed on average by 0.005 eV (2%) in r²SCAN and 0.004 (2%) in HSE06, and at most by 0.04 of 1.5 eV.", "doubts": ["Some of these results are doubtful; see the notes after them."], "segregation_energy_on_the_site_nearest_the_fault's_middle_eV": {"r2SCAN": -0.297, "HSE06": -0.276, "PBEsol": -0.315}, "lowest_site_near_the_fault": {"height_ang": -3.46}, "sites": [{"height_ang": -0.95, "segregation_energy_eV": {"r2SCAN": -0.297, "HSE06": -0.276, "PBEsol": -0.315}, "r2SCAN": {"without_the_guest": {"stacking": "cubic", "neighbours_ang": "4 C at 1.884"}, "neighbours_ang": "2 C at 2.080, 1 C at 2.092, 1 C at 2.216", "move_off_the_site_ang": 0.31, "bader_charge_e": 1.2, "gap_on_a_mesh_that_misses_the_band_edges_eV": 0.52}}, {"height_ang": 1.57, "segregation_energy_eV": {"r2SCAN": -0.166, "HSE06": -0.137, "PBEsol": -0.164}, "r2SCAN": {"without_the_guest": {"stacking": "hexagonal", "neighbours_ang": "3 C at 1.885, 1 C at 1.893"}, "neighbours_ang": "3 C at 2.084, 1 C at 2.257", "move_off_the_site_ang": 0.35, "bader_charge_e": 1.2, "gap_on_a_mesh_that_misses_the_band_edges_eV": 0.56}}, {"height_ang": -3.46, "r2SCAN": {"without_the_guest": {"stacking": "cubic", "neighbours_ang": "3 C at 1.883, 1 C at 1.888"}, "neighbours_ang": "2 C at 2.077, 1 C at 2.084, 1 C at 2.216", "move_off_the_site_ang": 0.31, "bader_charge_e": 1.2, "gap_on_a_mesh_that_misses_the_band_edges_eV": 0.49}}, {"height_ang": 4.09, "r2SCAN": {"without_the_guest": {"stacking": "cubic", "neighbours_ang": "4 C at 1.884"}, "neighbours_ang": "1 C at 2.097, 2 C at 2.109, 1 C at 2.207", "move_off_the_site_ang": 0.34, "bader_charge_e": 1.2, "gap_on_a_mesh_that_misses_the_band_edges_eV": 0.51}}, {"height_ang": -13.53, "role": "the reference", "stands_at_eV": 0.0, "r2SCAN": {"without_the_guest": {"stacking": "cubic", "neighbours_ang": "4 C at 1.884"}, "neighbours_ang": "1 C at 2.110, 2 C at 2.117, 1 C at 2.209", "move_off_the_site_ang": 0.34, "bader_charge_e": 1.2, "gap_on_a_mesh_that_misses_the_band_edges_eV": 0.47}}, {"height_ang": 14.15, "segregation_energy_eV": {"r2SCAN": 0.002}, "r2SCAN": {"without_the_guest": {"stacking": "hexagonal", "neighbours_ang": "3 C at 1.885, 1 C at 1.892"}, "neighbours_ang": "3 C at 2.095, 1 C at 2.264", "move_off_the_site_ang": 0.36, "bader_charge_e": 1.1, "gap_on_a_mesh_that_misses_the_band_edges_eV": 0.44}}], "relaxation_volume_at_the_reference_from_the_cell's_pressure_r2SCAN_ang3": 11.0, "clean_fault_r2SCAN": {"energy_mJ_per_m2": -3.8, "expansion_along_the_normal_ang": -0.014, "volume_for_each_site_ang3": 10.31}, "perfect_crystal_r2SCAN": {"space_group": "P6_3mc (186)", "unstrained_cell_to_which_the_indices_refer": {"a_ang": 3.076, "b_ang": 3.076, "c_ang": 10.071, "alpha": 90.0, "beta": 90.0, "gamma": 120.0}, "bulk_modulus_at_fixed_shape_and_sites_GPa": 228, "unstrained_gap_on_its_own_denser_mesh_eV": 2.61}, "structures_r2SCAN": {"about": "The atoms are those nearest the guest, in Å from it, with z along the fault's normal.", "cell_ang": [[9.228, -5.328, 0.0], [0.0, 10.655, 0.0], [-1.538, -0.888, 30.199]], "at_a_height_of_-0.95_ang": ["Te 0.000 0.000 0.000", "C 1.449 -1.218 -0.861", "C -0.330 1.864 -0.861", "C -0.336 -0.194 2.056", "C -1.811 -1.046 -0.732", "Si 1.293 2.533 -0.098", "Si 2.840 -0.146 -0.097", "Si 1.285 0.741 2.449", "Si 1.304 -2.897 -0.112", "Si -1.857 2.578 -0.112", "Si -0.273 1.674 -2.699", "Si 1.313 -1.073 -2.699", "Si -1.866 0.744 2.491", "Si -0.288 -1.989 2.491", "C 1.256 2.515 1.797", "C 2.806 -0.170 1.798", "C 2.818 1.627 -0.742", "Si -1.782 -1.028 -2.636", "Si -1.791 -2.826 -0.087", "Si -3.343 -0.138 -0.087"], "at_the_reference": ["Te 0.000 0.000 0.000", "C 0.370 0.215 2.066", "C -1.469 1.234 -0.895", "C 0.334 -1.889 -0.895", "C 1.800 1.041 -0.746", "Si -1.258 -0.725 2.423", "Si -1.278 -2.533 -0.127", "Si -2.833 0.161 -0.127", "Si 1.861 -2.574 -0.135", "Si -1.300 2.899 -0.135", "Si 1.884 -0.732 2.476", "Si 0.306 2.000 2.476", "Si -1.311 1.083 -2.725", "Si 0.282 -1.675 -2.726", "C 0.250 0.145 -3.275", "C -1.239 -2.502 1.769", "C -2.788 0.180 1.769", "C -2.800 -1.616 -0.773", "Si 1.794 2.827 -0.110", "Si 3.345 0.142 -0.110", "Si 1.791 1.035 -2.655"]}, "notes_on_the_results": {"doubts": ["Every method takes the structures that r²SCAN prefers. At one or more sites, PBEsol probably prefers another form, so from its own lowest structures its energies would differ."]}, "run_times": ["r²SCAN relaxation of the perfect crystal, in VASP (8 atoms): 614 s on 16 vCPUs (AMD EPYC).", "r²SCAN relaxation of a fault, with single points of it and of the perfect crystal, in VASP (24 atoms): 585 s on 32 vCPUs (AMD EPYC).", "a search of a guest's sites and forms on the learned potential PET-MAD (288 atoms): 130 s on 16 vCPUs (Intel Xeon).", "r²SCAN runs of the wide cell without a guest, in VASP, 2 runs (288 atoms): 875 to 6,563 s each on 32 vCPUs (AMD EPYC).", "r²SCAN relaxation and single point of a guest at one site, in VASP, 42 runs (288 atoms): 3,677 to 26,640 s each on 32 vCPUs (AMD EPYC, Intel Xeon).", "HSE06 single points on r²SCAN's structures, in VASP, 4 runs (288 atoms): 2,451 to 3,215 s each on 32 vCPUs (AMD EPYC).", "PBEsol search for the perfect crystal's volume, in VASP (8 atoms): 41 s on 16 vCPUs (AMD EPYC).", "PBEsol single points on r²SCAN's structures, in VASP, 4 runs (288 atoms): 1,827 to 2,510 s each on 32 vCPUs (AMD EPYC, Intel Xeon)."]}